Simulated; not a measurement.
{"material": "amorphous Si₄₇La₂₇Y₂₆ oxide", "family": "silicate, aluminate and oxynitride glasses", "design": {"Al": 0, "Mg": 0, "Sr": 0, "La": 27, "Y": 26, "Sc": 0, "Ta": 0, "Ti": 0, "nitrogen": 0}, "nominal_atomic_percent": {"Si": 17.18, "La": 9.87, "Y": 9.51, "O": 63.44}, "method": "One small cell of this glass, which a learned potential quenched from the melt. r²SCAN in the DFT code relaxed the atoms without spin, in a cell whose volume the potential had set, and HSE06 was run on the result. A gap lies between a cell's highest filled and lowest empty levels at Γ, so tail and defect states count. The formation energy is from the elements' crystals and O₂ and N₂ molecules, with no correction. The quench is many orders of magnitude faster than any real melt's, and the glass has no hydrogen or pores, so a deposited film may be denser or lighter. This composition may crystallise or unmix when it is really melted.", "check_against_measurements": "None of these values has been checked against measurements.", "atoms_in_the_cell": {"La": 8, "O": 52, "Si": 14, "Y": 8}, "shows_crystalline_order": false, "formation_energy_ev_per_atom": -3.404, "r2scan_gap_ev": 4.401, "hse06_gap_ev": 5.738, "relaxation": {"converged": true, "steps": 13, "energy_change_ev": -0.14, "largest_force_left_ev_per_angstrom": 0.038}, "structure_from_the_learned_potential": {"cubic_cell_side_angstrom": 10.529, "positions_angstrom": {"La": [[3.159, 2.509, 7.29], [4.293, 8.672, 10.119], [10.446, 0.025, 7.92], [7.277, 7.134, 6.243], [7.684, 2.615, 8.122], [4.283, 9.498, 6.142], [0.531, 7.141, 0.633], [0.231, 7.755, 4.611]], "O": [[6.688, 0.793, 9.657], [3.845, 4.049, 1.186], [3.574, 4.73, 8.07], [6.419, 4.895, 7.143], [4.157, 0.657, 0.219], [2.671, 7.213, 4.525], [6.263, 9.321, 0.765], [3.408, 0.972, 5.463], [5.081, 0.917, 3.483], [9.592, 6.202, 2.602], [0.471, 8.746, 2.537], [8.245, 9.207, 9.521], [4.807, 8.596, 3.52], [8.442, 0.707, 6.861], [3.453, 7.793, 7.831], [4.325, 5.931, 2.886], [8.381, 0.306, 4.096], [1.961, 5.861, 1.614], [0.516, 2.883, 0.864], [8.412, 7.125, 0.467], [10.393, 2.804, 4.172], [1.722, 2.243, 9.236], [0.806, 1.64, 6.518], [9.358, 3.532, 6.398], [2.984, 2.28, 3.083], [1.09, 8.446, 9.11], [9.186, 6.128, 5.438], [1.188, 6.834, 6.941], [4.508, 0.144, 8.246], [8.705, 3.326, 1.984], [2.595, 10.159, 3.448], [1.326, 4.16, 6.099], [9.273, 9.024, 5.937], [6.357, 7.266, 9.062], [6.722, 9.484, 5.634], [7.187, 5.347, 1.977], [6.214, 2.873, 1.61], [5.009, 6.858, 5.398], [8.821, 6.894, 8.329], [0.045, 4.442, 9.265], [2.554, 8.685, 1.101], [1.202, 0.483, 1.474], [8.317, 0.251, 1.266], [7.326, 4.159, 10.112], [5.956, 2.391, 6.569], [1.711, 9.386, 6.716], [4.233, 6.401, 0.223], [6.747, 4.081, 4.576], [7.567, 7.806, 3.06], [4.955, 2.656, 9.139], [9.661, 1.888, 9.276], [4.326, 4.045, 5.413]], "Si": [[5.882, 3.873, 5.954], [7.443, 10.19, 0.072], [3.521, 5.612, 1.445], [1.848, 8.119, 7.72], [3.498, 0.948, 3.846], [7.394, 3.854, 1.184], [0.304, 2.93, 9.784], [4.222, 7.189, 3.968], [5.051, 1.097, 9.479], [0.249, 2.931, 5.756], [8.125, 6.697, 2.061], [8.207, 10.245, 5.6], [7.89, 7.563, 9.473], [1.772, 9.653, 2.122]], "Y": [[3.121, 5.754, 6.308], [9.862, 1.497, 2.31], [5.275, 4.972, 9.318], [4.933, 3.45, 3.156], [2.636, 2.173, 0.839], [8.846, 4.423, 3.976], [6.588, 9.834, 3.0], [10.175, 5.376, 7.384]]}}, "structure_relaxed_by_dft": {"cubic_cell_side_angstrom": 10.529, "positions_angstrom": {"La": [[3.095, 2.542, 7.355], [4.23, 8.729, 10.084], [10.362, 10.404, 7.881], [7.289, 7.083, 6.126], [7.832, 2.648, 8.164], [4.356, 9.624, 6.065], [0.479, 7.331, 0.738], [0.327, 7.855, 4.727]], "O": [[6.701, 0.835, 9.664], [3.871, 4.12, 1.099], [3.541, 4.774, 8.108], [6.427, 4.92, 7.202], [4.143, 0.696, 0.182], [2.667, 7.236, 4.501], [6.229, 9.321, 0.715], [3.335, 1.082, 5.517], [5.116, 0.768, 3.706], [9.564, 6.211, 2.563], [0.468, 8.871, 2.638], [8.24, 9.204, 9.504], [4.782, 8.593, 3.431], [8.407, 0.705, 6.856], [3.533, 7.861, 7.707], [4.231, 5.945, 2.839], [8.402, 0.281, 4.089], [1.898, 5.873, 1.47], [0.473, 2.869, 0.837], [8.35, 7.121, 0.469], [10.462, 2.739, 4.146], [1.704, 2.195, 9.262], [0.72, 1.61, 6.578], [9.353, 3.562, 6.277], [3.145, 2.337, 3.071], [1.262, 8.421, 9.123], [9.28, 6.161, 5.426], [1.269, 6.764, 6.994], [4.539, 0.178, 8.228], [8.689, 3.294, 2.025], [2.615, 10.232, 3.525], [1.355, 4.1, 6.105], [9.223, 9.018, 5.964], [6.341, 7.262, 9.052], [6.713, 9.454, 5.596], [7.137, 5.307, 1.997], [6.2, 2.826, 1.737], [5.021, 6.82, 5.305], [8.842, 6.901, 8.345], [10.22, 4.061, 9.056], [2.534, 8.744, 1.177], [1.246, 0.554, 1.528], [8.295, 0.188, 1.279], [7.281, 4.074, 10.171], [6.182, 2.409, 6.542], [1.617, 9.283, 6.622], [4.211, 6.478, 0.185], [6.8, 4.279, 4.627], [7.512, 7.754, 3.074], [4.936, 2.695, 9.107], [9.651, 1.55, 9.402], [4.399, 4.008, 5.472]], "Si": [[5.967, 3.885, 5.99], [7.424, 10.188, 0.049], [3.469, 5.663, 1.361], [1.919, 8.098, 7.686], [3.542, 1.017, 3.907], [7.362, 3.796, 1.233], [0.221, 2.715, 9.778], [4.2, 7.217, 3.922], [5.068, 1.14, 9.462], [0.255, 2.893, 5.744], [8.074, 6.666, 2.057], [8.172, 10.252, 5.593], [7.868, 7.558, 9.462], [1.797, 9.735, 2.207]], "Y": [[3.2, 5.75, 6.289], [9.828, 1.449, 2.31], [5.275, 4.992, 9.332], [4.957, 3.675, 3.169], [2.628, 2.235, 0.849], [8.922, 4.415, 3.982], [6.598, 9.817, 2.965], [10.186, 5.358, 7.374]]}}, "run_times": ["a learned potential's quench at 7 K/ps in LAMMPS, 4 melts to a run, 4 runs (402 atoms): 4,657 to 4,738 s each on 4 vCPUs (AMD EPYC).", "a learned potential's quench of 6 small cells in LAMMPS (82 atoms): 244 s on 4 vCPUs (AMD EPYC).", "r²SCAN relaxation, 6 runs (82 atoms): 36 to 215 s each on 16 vCPUs (AMD EPYC, Intel Xeon).", "r²SCAN single point, 6 runs (82 atoms): 6 to 12 s each on 16 vCPUs (AMD EPYC, Intel Xeon).", "HSE06 single point, 6 runs (82 atoms): 17 to 40 s each on 16 vCPUs (AMD EPYC, Intel Xeon)."]}